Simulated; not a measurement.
{"property": "segregation of a dopant, solute or vacancy to a planar fault", "host": "CdTe", "host_structure": "zinc-blende", "fault": "intrinsic stacking fault on (1 1 1)", "guest": "Li on a site of Cd, at a charge of −1", "series": ["Guests on sites of Cd at the intrinsic stacking fault on (1 1 1) in zinc-blende CdTe"], "definition": "A segregation energy is that of the cell with the guest at a site, less that with it at the reference, 8.1 Å from the fault's middle. A negative one means that the fault binds the guest. The cell has a uniform background of opposite charge, and no free carriers. The record is for this charge alone, which needn't be the stable one. The fault is polar: in r²SCAN an electron's potential energy steps by +0.015 eV across it, as the height rises towards the cation face. So a negative guest lies 0.015 eV higher anywhere above the fault, until free carriers screen the step. Its energies are shifted to count from the crystal on the other side, with the repeated cell's own field taken out. Every method takes r²SCAN's step, so they agree more than they otherwise would.", "method": "r²SCAN, with plane waves and PAW, in a fixed periodic cell of 120 sites, in which the faults lie 19 Å apart and the guest 16.1 Å from its images. The learned potential PET-MAD, which knows no charge, relaxed 20 starts, with the guest or its neighbours pushed off each site. r²SCAN relaxed every atom, from each ideal site, shaken and without symmetry. The plane waves faded out smoothly about a cutoff of 390 eV, with Gaussian smearing of 0.01 eV, and energies are taken to zero width. The k-mesh was 2×2×1, shifted off Γ. The DFT code's search for lower electronic states ran on each final structure, and included magnetic ones. HSE06 and PBEsol repeated the main sites as single points on r²SCAN's structures, at 300 and 300 eV. The structures were scaled by 0.990 for PBEsol, which brings the pure host to that functional's own volume. There is no spin–orbit coupling, and no vibration or temperature. Neighbours are listed out to 3.46 Å, or to 1.22 times the nearest one's distance if that is more.", "known_errors": "No segregation energy has been checked against a measurement. Wider or longer cells moved ten guests' energies by 0.003 eV (3%) on average, and at most by 0.019. A search with about three times the starts, and harder shakes, changed one of 32 cases drawn at random by over 0.01 eV: an interstitial H, by 0.08. None of those guests had a lone pair.", "segregation_energy_on_the_site_nearest_the_fault's_middle_eV": {"r2SCAN": 0.016, "HSE06": 0.015, "PBEsol": 0.015}, "agreement": "The methods agree on the sign. They span 0.001, or 7% of their mean size.", "lowest_site_near_the_fault": {"height_ang": -3.32, "segregation_energy_eV": {"r2SCAN": 0.003, "HSE06": 0.003, "PBEsol": 0.004}}, "sites": [{"height_ang": 0.48, "segregation_energy_eV": {"r2SCAN": 0.016, "HSE06": 0.015, "PBEsol": 0.015}, "r2SCAN": {"without_the_guest": {"stacking": "hexagonal", "neighbours_ang": "4 Te at 2.842", "bader_charge_e": 0.63}, "neighbours_ang": "3 Te at 2.756, 1 Te at 2.764", "move_off_the_site_ang": 0.0, "bader_charge_e": 0.88, "gap_on_a_mesh_that_misses_the_band_edges_eV": 2.08}}, {"height_ang": -3.32, "segregation_energy_eV": {"r2SCAN": 0.003, "HSE06": 0.003, "PBEsol": 0.004}, "r2SCAN": {"without_the_guest": {"stacking": "hexagonal", "neighbours_ang": "4 Te at 2.842", "bader_charge_e": 0.62}, "neighbours_ang": "3 Te at 2.754, 1 Te at 2.761", "move_off_the_site_ang": 0.01, "bader_charge_e": 0.88, "gap_on_a_mesh_that_misses_the_band_edges_eV": 2.11}}, {"height_ang": 4.27, "segregation_energy_eV": {"r2SCAN": 0.02}, "r2SCAN": {"without_the_guest": {"stacking": "cubic", "neighbours_ang": "4 Te at 2.840", "bader_charge_e": 0.62}, "neighbours_ang": "4 Te at 2.752", "move_off_the_site_ang": 0.01, "bader_charge_e": 0.88, "gap_on_a_mesh_that_misses_the_band_edges_eV": 2.08}}, {"height_ang": -7.11, "segregation_energy_eV": {"r2SCAN": 0.002}, "r2SCAN": {"without_the_guest": {"stacking": "cubic", "neighbours_ang": "4 Te at 2.839", "bader_charge_e": 0.62}, "neighbours_ang": "3 Te at 2.750, 1 Te at 2.753", "move_off_the_site_ang": 0.0, "bader_charge_e": 0.88, "gap_on_a_mesh_that_misses_the_band_edges_eV": 2.16}}, {"height_ang": 8.05, "role": "the reference", "stands_at_eV": 0.015, "r2SCAN": {"without_the_guest": {"stacking": "cubic", "neighbours_ang": "4 Te at 2.839", "bader_charge_e": 0.62}, "neighbours_ang": "4 Te at 2.750", "move_off_the_site_ang": 0.0, "bader_charge_e": 0.88, "gap_on_a_mesh_that_misses_the_band_edges_eV": 2.13}}], "clean_fault_r2SCAN": {"energy_mJ_per_m2": 9.3, "expansion_along_the_normal_ang": 0.017, "volume_for_each_site_ang3": 35.28}, "perfect_crystal_r2SCAN": {"space_group": "F-43m (216)", "unstrained_cell_to_which_the_indices_refer": {"a_ang": 6.558, "b_ang": 6.558, "c_ang": 6.558, "alpha": 90.0, "beta": 90.0, "gamma": 90.0}, "bulk_modulus_at_fixed_shape_and_sites_GPa": 40, "unstrained_gap_eV": 1.17}, "structures_r2SCAN": {"about": "The atoms are those nearest the guest, in Å from it, with z along the fault's normal.", "cell_ang": [[13.911, -8.031, 0.0], [0.0, 16.063, 0.0], [0.0, 0.0, 18.946]], "at_a_height_of_0.48_ang": ["Li 0.000 0.000 0.000", "Te -2.247 -1.299 -0.924", "Te 0.002 2.596 -0.924", "Te 2.249 -1.299 -0.924", "Te 0.003 -0.001 2.764", "Cd 0.001 2.675 -3.727", "Cd -4.587 -0.043 -0.031", "Cd -2.256 3.993 -0.031", "Cd -2.317 -1.340 -3.726", "Cd 2.261 3.993 -0.031", "Cd -2.328 -3.954 -0.031", "Cd -2.258 -1.306 3.776", "Cd 2.321 -1.339 -3.727", "Cd 4.590 -0.043 -0.033", "Cd 0.001 2.610 3.777", "Cd 2.332 -3.954 -0.032", "Cd 2.265 -1.307 3.776", "Te 0.002 -0.002 -4.732"], "at_the_reference": ["Li 0.000 0.000 0.000", "Te 2.247 1.296 -0.912", "Te -2.247 1.296 -0.912", "Te 0.001 -2.595 -0.912", "Te 0.000 -0.002 2.753", "Cd 2.328 1.342 -3.710", "Cd -2.328 1.342 -3.711", "Cd 0.000 -2.689 -3.710", "Cd -0.001 2.607 3.769", "Cd -2.260 -1.306 3.768", "Cd 2.260 -1.306 3.770", "Cd 4.586 0.037 -0.026", "Cd 2.328 3.952 -0.027", "Cd -2.258 -3.993 -0.028", "Cd -4.587 0.038 -0.027", "Cd -2.329 3.952 -0.026", "Cd 2.259 -3.994 -0.026"]}, "run_times": ["r²SCAN relaxation of the perfect crystal, in the DFT code (2 atoms): 9 s on 8 vCPUs (AMD EPYC).", "r²SCAN relaxation of a fault, with single points of it and of the perfect crystal, in the DFT code, 2 runs (10 to 28 atoms): 30 to 155 s each on 16 vCPUs (AMD EPYC).", "a search of a guest's sites and forms on the learned potential PET-MAD (120 atoms): 55 s on 16 vCPUs (AMD EPYC).", "r²SCAN runs of the wide cell without a guest, in the DFT code, 2 runs (120 atoms): 28 to 125 s each on 16 vCPUs (AMD EPYC, Intel Xeon).", "r²SCAN relaxation and single point of a guest at one site, in the DFT code, 5 runs (120 atoms): 339 to 665 s each on 16 vCPUs (AMD EPYC, Intel Xeon, Intel Xeon 6975P-C).", "HSE06 single points on r²SCAN's structures, in the DFT code (120 atoms): 66 s on one H100.", "PBEsol search for the perfect crystal's volume, in the DFT code (2 atoms): 4 s on 8 vCPUs (AMD EPYC).", "PBEsol single points on r²SCAN's structures, in the DFT code, 3 runs (120 atoms): 147 to 210 s each on 16 vCPUs (AMD EPYC, AMD EPYC 9755)."]}